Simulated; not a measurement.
{"series": "Adsorption of H2 on fluorinated crystalline oxides", "what_changes": "the oxide", "about": "These values are gathered from the members' own records, and the series may have further members that aren't given here. A pair of members is compared in the methods that have both. The methods disagree on it if two put it in opposite orders, each by more than any stated margin, and it's otherwise too close to tell if one is within that margin. Signs are counted likewise. A percentage is null where the mean size is within the margin. Agreement between methods doesn't show that they're right.", "quantities": [{"quantity": "adsorption energy, in eV", "methods_and_checks": ["Plane-wave PAW DFT, with one adsorbate in a periodic slab's cell. A learned potential proposed the poses, r²SCAN+rVV10 relaxed the best, and the other functionals took its lowest structure, which they relaxed again on metals and left as it was elsewhere, so another form may be lower in them. Each value is for the lowest structure found in which the adsorbate stays whole, counted from the clean slab and the free adsorbate, and is negative for binding. A member that reacted in every start, or in effect in its lowest structure, is missing. Reactions weren't searched for and no barrier was calculated, so a member with no remark on a lower product may be only metastable too. Members can also differ in their cell, as each one's coverage shows, and unlike surfaces in their slab's thickness and in how fully they're ended."], "members": [{"member": "fluorinated α-Al₂O₃(0001), with 15.3 bridging F per nm²", "note": "0.7 per nm²; no bond to the surface; its class is unchecked against measurements", "r²SCAN+rVV10": -0.04, "rev-vdW-DF2": -0.04, "RPBE-D3": -0.06, "HSE06-D3": -0.06, "ωB97M-V": -0.05}, {"member": "α-cristobalite SiO₂(101) with 4.9 F per nm²", "note": "0.6 per nm²; no bond to the surface; its class is unchecked against measurements", "r²SCAN+rVV10": -0.07, "rev-vdW-DF2": -0.07, "RPBE-D3": -0.09, "HSE06-D3": -0.08, "ωB97M-V": -0.08}, {"member": "fluorinated anatase TiO₂(101), with 5.2 terminal F and 5.2 bridging F per nm²", "note": "0.9 per nm²; no bond to the surface; its class is unchecked against measurements", "r²SCAN+rVV10": -0.06, "rev-vdW-DF2": -0.06, "RPBE-D3": -0.08, "HSE06-D3": -0.09, "ωB97M-V": -0.07}, {"member": "fluorinated wurtzite ZnO(10-10), with 11.9 F per nm²", "note": "0.7 per nm²; no bond to the surface; counted from a metastable form of the clean slab; its class is unchecked against measurements", "r²SCAN+rVV10": -0.09, "rev-vdW-DF2": -0.07, "RPBE-D3": -0.1, "HSE06-D3": -0.1, "ωB97M-V": -0.1}, {"member": "fluorinated β-Ga₂O₃(010), with 2.9 terminal F and 8.7 bridging F per nm²", "note": "0.7 per nm²; H partly bonded to the surface's Ga at 2.11 Å; counted from a metastable form of the clean slab; its class is unchecked against measurements", "r²SCAN+rVV10": -0.27, "rev-vdW-DF2": -0.17, "RPBE-D3": -0.12, "HSE06-D3": -0.24, "ωB97M-V": -0.23}, {"member": "fluorinated bixbyite Y₂O₃(111), with 3.1 bridging F per nm²", "note": "0.5 per nm²; H partly bonded to the surface's Y at 2.67 Å; its class is unchecked against measurements", "r²SCAN+rVV10": -0.16, "rev-vdW-DF2": -0.14, "RPBE-D3": -0.15, "HSE06-D3": -0.19, "ωB97M-V": -0.17}, {"member": "fluorinated monoclinic ZrO₂(-111), with 18.0 F per nm²", "note": "0.8 per nm²; no bond to the surface; counted from a metastable form of the clean slab; its class is unchecked against measurements", "r²SCAN+rVV10": -0.1, "rev-vdW-DF2": -0.07, "RPBE-D3": -0.09, "HSE06-D3": -0.11, "ωB97M-V": -0.12}, {"member": "fluorinated bixbyite In₂O₃(111), with 3.4 bridging F per nm²", "note": "0.6 per nm²; no bond to the surface; its class is unchecked against measurements", "r²SCAN+rVV10": -0.15, "rev-vdW-DF2": -0.1, "RPBE-D3": -0.08, "HSE06-D3": -0.16, "ωB97M-V": -0.16}, {"member": "fluorinated rutile SnO₂(110), with 4.7 terminal F and 4.7 bridging F per nm²", "note": "0.8 per nm²; no bond to the surface; its class is unchecked against measurements", "r²SCAN+rVV10": -0.08, "rev-vdW-DF2": -0.07, "RPBE-D3": -0.08, "HSE06-D3": -0.09, "ωB97M-V": -0.09}, {"member": "fluorinated monoclinic HfO₂(-111), with 18.3 F per nm²", "note": "0.8 per nm²; no bond to the surface; counted from a metastable form of the clean slab; its class is unchecked against measurements", "r²SCAN+rVV10": -0.1, "rev-vdW-DF2": -0.07, "RPBE-D3": -0.08, "HSE06-D3": -0.11, "ωB97M-V": -0.12}], "agreement": {"margin": 0.05, "all methods": {"on_each_member's_sign": {"agree": 9, "disagree": 0, "too_close_to_tell": 1}, "on_each_pair's_order": {"agree": 5, "disagree": 0, "too_close_to_tell": 40}}, "rev-vdW-DF2 against r²SCAN+rVV10": {"on_each_member's_sign": {"agree": 9, "disagree": 0, "too_close_to_tell": 1}, "on_each_pair's_order": {"agree": 16, "disagree": 0, "too_close_to_tell": 29}, "mean_difference": 0.026, "mean_absolute_difference_as_percent_of_the_mean_size": 23.2, "mean_absolute_difference_in_changes_between_members_as_percent_of_their_mean_size": 45.1}, "RPBE-D3 against r²SCAN+rVV10": {"on_each_member's_sign": {"agree": 9, "disagree": 0, "too_close_to_tell": 1}, "on_each_pair's_order": {"agree": 7, "disagree": 0, "too_close_to_tell": 38}, "mean_difference": 0.019, "mean_absolute_difference_as_percent_of_the_mean_size": 29.5, "mean_absolute_difference_in_changes_between_members_as_percent_of_their_mean_size": 75.0}, "HSE06-D3 against r²SCAN+rVV10": {"on_each_member's_sign": {"agree": 9, "disagree": 0, "too_close_to_tell": 1}, "on_each_pair's_order": {"agree": 20, "disagree": 0, "too_close_to_tell": 25}, "mean_difference": -0.011, "mean_absolute_difference_as_percent_of_the_mean_size": 15.2, "mean_absolute_difference_in_changes_between_members_as_percent_of_their_mean_size": 22.5}, "ωB97M-V against r²SCAN+rVV10": {"on_each_member's_sign": {"agree": 9, "disagree": 0, "too_close_to_tell": 1}, "on_each_pair's_order": {"agree": 21, "disagree": 0, "too_close_to_tell": 24}, "mean_difference": -0.007, "mean_absolute_difference_as_percent_of_the_mean_size": 13.4, "mean_absolute_difference_in_changes_between_members_as_percent_of_their_mean_size": 18.8}}}]}